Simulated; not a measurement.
{"material": "amorphous Ge₂₃S₄₄.₇Te₃₂.₃", "family": "chalcogenide glasses", "design": {"Ge": 23, "As": 0, "Sb": 0, "Si": 0, "Ga": 0, "chalcogens": {"S": 58, "Te": 42}}, "nominal_atomic_percent": {"Ge": 23, "S": 44.66, "Te": 32.34}, "method": "One small cell of this glass, which a learned potential quenched from the melt. r²SCAN-D3 in the DFT code relaxed the atoms without spin, in a cell whose volume the potential had set, and HSE06 was run on the result. A gap lies between a cell's highest filled and lowest empty levels at Γ. The gap without tail states leaves about four orbitals per hundred atoms out of each band. The formation energy is from the elements' crystals, with no correction. The quench is many orders of magnitude faster than any real melt's, and the glass has no hydrogen or pores, so a deposited film may be denser or lighter. This composition may crystallise or unmix when it is really melted. In tests r²SCAN-D3 lowered the potential's resting cells by 20 to 75 meV/atom, so the potential's structures are approximate.", "check_against_measurements": "None of these values has been checked against measurements.", "atoms_in_the_cell": {"Ge": 19, "S": 36, "Te": 26}, "shows_crystalline_order": false, "formation_energy_ev_per_atom": -0.147, "r2scan_gap_ev": 0.59, "r2scan_gap_without_tail_states_ev": 1.367, "hse06_gap_ev": 0.923, "hse06_gap_without_tail_states_ev": 1.813, "relaxation": {"converged": true, "steps": 9, "energy_change_ev": -2.277, "largest_force_left_ev_per_angstrom": 0.056}, "structure_from_the_learned_potential": {"cubic_cell_side_angstrom": 13.704, "positions_angstrom": {"Ge": [[6.166, 10.8, 0.743], [6.144, 9.08, 3.638], [3.065, 1.571, 11.202], [4.659, 10.057, 6.713], [7.988, 2.162, 5.893], [11.926, 13.056, 12.98], [2.848, 10.349, 3.797], [8.989, 12.657, 7.108], [2.409, 4.44, 13.138], [0.921, 11.899, 1.344], [12.161, 9.718, 8.649], [11.804, 13.171, 9.178], [4.497, 8.671, 9.719], [4.032, 13.084, 2.128], [3.864, 12.01, 9.863], [4.607, 3.633, 5.791], [3.058, 7.126, 12.238], [1.408, 9.702, 10.631], [1.673, 1.501, 0.817]], "S": [[0.848, 3.58, 0.77], [1.688, 11.899, 10.357], [8.182, 11.484, 8.822], [4.095, 3.155, 12.39], [3.73, 1.549, 1.68], [3.392, 6.145, 0.511], [5.693, 8.412, 7.865], [4.185, 9.074, 2.504], [7.673, 9.708, 2.157], [6.25, 10.63, 5.243], [4.732, 0.123, 10.869], [10.326, 0.558, 7.881], [5.159, 10.482, 10.827], [13.308, 1.034, 9.635], [12.847, 11.68, 7.866], [6.468, 3.191, 4.611], [3.963, 5.627, 4.976], [8.478, 3.242, 7.814], [0.35, 0.238, 2.123], [2.785, 9.274, 5.755], [3.023, 11.897, 0.536], [10.972, 12.205, 10.964], [7.254, 0.072, 6.209], [2.217, 9.14, 12.64], [2.387, 8.547, 9.0], [4.158, 12.056, 7.64], [13.367, 11.237, 13.361], [0.773, 10.326, 2.95], [6.212, 12.795, 1.996], [1.389, 0.742, 12.432], [9.933, 2.354, 4.808], [3.326, 12.502, 4.169], [1.582, 5.64, 11.425], [12.945, 9.145, 10.666], [3.198, 1.959, 5.312], [5.011, 7.028, 11.133]], "Te": [[9.769, 7.553, 1.001], [6.918, 6.663, 4.278], [11.405, 5.606, 13.664], [9.998, 11.779, 0.776], [1.099, 2.976, 4.722], [2.291, 2.575, 8.925], [11.695, 12.545, 4.074], [7.607, 1.057, 13.364], [9.256, 8.525, 11.459], [7.399, 5.397, 7.757], [7.341, 4.66, 11.124], [10.807, 6.372, 7.427], [6.862, 5.196, 0.114], [9.429, 9.315, 8.64], [4.748, 3.882, 8.372], [12.933, 8.038, 6.823], [9.78, 0.625, 3.087], [9.621, 6.824, 3.744], [11.999, 3.129, 10.063], [10.687, 6.038, 11.03], [8.468, 2.122, 11.001], [8.111, 11.429, 12.527], [9.942, 10.902, 5.413], [8.312, 3.2, 1.306], [12.478, 4.109, 7.544], [1.603, 5.547, 5.544]]}}, "structure_relaxed_by_dft": {"cubic_cell_side_angstrom": 13.704, "positions_angstrom": {"Ge": [[6.104, 10.677, 0.701], [6.225, 8.969, 3.555], [3.16, 1.531, 11.224], [4.68, 10.062, 6.709], [7.998, 2.199, 5.924], [12.115, 13.202, 12.899], [2.878, 10.372, 3.791], [8.966, 12.707, 7.135], [2.426, 4.358, 13.133], [0.988, 11.815, 1.256], [12.206, 9.86, 8.564], [11.83, 13.305, 9.22], [4.459, 8.563, 9.752], [4.087, 13.076, 2.09], [3.936, 11.953, 9.889], [4.532, 3.501, 5.928], [2.92, 7.033, 12.268], [1.352, 9.674, 10.65], [1.738, 1.418, 0.806]], "S": [[0.944, 3.501, 0.844], [1.742, 11.838, 10.297], [8.113, 11.483, 8.838], [4.162, 3.122, 12.448], [3.719, 1.541, 1.793], [3.377, 6.07, 0.509], [5.58, 8.351, 7.867], [4.215, 9.07, 2.53], [7.726, 9.806, 2.171], [6.306, 10.461, 5.244], [4.834, 0.017, 10.921], [10.322, 0.584, 7.89], [5.05, 10.353, 10.923], [13.267, 1.248, 9.619], [12.893, 11.843, 7.878], [6.366, 3.086, 4.685], [3.63, 5.328, 5.002], [8.504, 3.246, 7.833], [0.363, 0.153, 2.036], [2.719, 9.434, 5.813], [3.083, 11.898, 0.501], [10.992, 12.341, 10.983], [7.224, 0.136, 6.332], [2.022, 9.007, 12.674], [2.341, 8.432, 9.087], [4.468, 12.069, 7.706], [13.396, 11.193, 13.334], [0.854, 10.232, 2.858], [6.226, 12.738, 1.903], [1.441, 0.744, 12.405], [9.844, 2.372, 4.723], [3.375, 12.497, 4.131], [1.518, 5.508, 11.437], [12.883, 9.211, 10.602], [3.211, 1.702, 5.573], [4.913, 6.985, 11.219]], "Te": [[10.064, 7.997, 0.898], [6.886, 6.423, 3.769], [11.4, 5.95, 13.264], [10.159, 11.959, 0.748], [1.091, 2.658, 4.931], [2.349, 2.438, 8.97], [11.613, 12.671, 4.244], [7.361, 1.295, 13.462], [8.998, 9.004, 11.676], [7.681, 5.496, 7.64], [7.539, 4.798, 11.118], [10.883, 6.49, 7.104], [7.153, 5.169, 0.261], [9.434, 9.467, 8.725], [4.668, 3.918, 8.493], [13.019, 8.36, 6.654], [9.722, 0.544, 3.039], [9.565, 6.822, 3.418], [11.927, 3.265, 10.188], [10.24, 5.949, 10.789], [8.162, 2.112, 10.952], [8.173, 11.546, 12.605], [9.859, 10.941, 5.458], [8.853, 3.192, 1.071], [12.173, 4.085, 7.47], [1.477, 5.059, 6.198]]}}, "run_times": ["a learned potential's quench at 0.5 K/ps in LAMMPS, 4 melts to a run, 4 runs (399 to 401 atoms): 4,483 to 4,717 s each on 4 vCPUs (Intel Xeon).", "a learned potential's quench of 6 small cells in LAMMPS (80 atoms): 160 s on 4 vCPUs (Intel Xeon).", "r²SCAN-D3 relaxation, 6 runs (80 to 81 atoms): 88 to 497 s each on 16 vCPUs (AMD EPYC, Intel Xeon).", "r²SCAN-D3 single point, 6 runs (80 to 81 atoms): 9 to 41 s each on 16 vCPUs (AMD EPYC, Intel Xeon).", "HSE06 single point, 6 runs (80 to 81 atoms): 25 to 90 s each on 16 vCPUs (AMD EPYC, Intel Xeon)."]}